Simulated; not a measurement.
{"material": "amorphous As₅Ge₅Si₅Te₈₅", "family": "chalcogenide glasses", "design": {"Ge": 5, "As": 5, "Sb": 0, "Si": 5, "Ga": 0, "chalcogens": {"Te": 100}}, "nominal_atomic_percent": {"As": 5, "Ge": 5, "Si": 5, "Te": 85.0}, "method": "One small cell of this glass, which a learned potential quenched from the melt. r²SCAN-D3 in the DFT code relaxed the atoms without spin, in a cell whose volume the potential had set, and HSE06 was run on the result. A gap lies between a cell's highest filled and lowest empty levels at Γ. The gap without tail states leaves about four orbitals per hundred atoms out of each band. The formation energy is from the elements' crystals, with no correction. The quench is many orders of magnitude faster than any real melt's, and the glass has no hydrogen or pores, so a deposited film may be denser or lighter. This composition may crystallise or unmix when it is really melted. In tests r²SCAN-D3 lowered the potential's resting cells by 20 to 75 meV/atom, so the potential's structures are approximate.", "check_against_measurements": "None of these values has been checked against measurements.", "atoms_in_the_cell": {"As": 4, "Ge": 4, "Si": 4, "Te": 68}, "shows_crystalline_order": false, "formation_energy_ev_per_atom": 0.089, "r2scan_gap_ev": 0.548, "r2scan_gap_without_tail_states_ev": 0.946, "hse06_gap_ev": 0.792, "hse06_gap_without_tail_states_ev": 1.274, "relaxation": {"converged": true, "steps": 31, "energy_change_ev": -4.032, "largest_force_left_ev_per_angstrom": 0.052}, "structure_from_the_learned_potential": {"cubic_cell_side_angstrom": 14.187, "positions_angstrom": {"As": [[6.634, 4.753, 7.978], [2.705, 9.523, 9.724], [9.088, 12.566, 7.24], [7.854, 10.427, 0.206]], "Ge": [[10.226, 4.849, 8.632], [0.404, 1.155, 0.715], [7.071, 5.283, 10.397], [6.59, 12.397, 7.116]], "Si": [[3.005, 2.845, 3.146], [7.33, 8.359, 1.336], [9.599, 10.336, 3.522], [1.846, 4.059, 4.821]], "Te": [[13.62, 3.289, 4.802], [1.291, 7.74, 8.353], [12.546, 5.792, 5.451], [3.11, 4.169, 1.004], [1.042, 13.897, 12.8], [9.568, 5.733, 10.996], [6.802, 13.002, 2.783], [13.512, 7.98, 1.288], [9.468, 9.966, 7.313], [7.636, 8.764, 3.833], [8.238, 9.463, 11.94], [2.109, 0.819, 6.445], [13.672, 6.587, 11.415], [4.728, 6.79, 4.94], [1.408, 3.388, 10.675], [8.538, 14.051, 13.404], [10.274, 2.219, 4.731], [5.747, 14.012, 13.302], [13.404, 9.586, 8.307], [5.061, 12.201, 11.301], [8.742, 2.604, 12.937], [4.464, 10.137, 13.135], [3.634, 11.73, 1.098], [4.571, 6.417, 7.686], [11.406, 3.126, 0.309], [10.337, 10.246, 1.106], [2.015, 6.529, 4.323], [4.906, 7.646, 1.094], [10.995, 9.805, 11.706], [6.129, 4.928, 1.065], [6.215, 3.158, 11.647], [9.04, 4.385, 3.583], [2.957, 1.56, 12.064], [13.604, 11.915, 1.945], [8.061, 1.69, 6.402], [12.213, 13.625, 7.605], [1.814, 7.494, 12.668], [0.022, 10.257, 13.964], [3.49, 5.574, 11.504], [11.365, 12.376, 10.736], [11.9, 6.704, 13.546], [0.284, 9.867, 3.888], [6.11, 10.106, 8.284], [8.623, 6.151, 7.018], [6.6, 2.061, 1.836], [0.619, 11.094, 10.186], [13.826, 1.378, 9.151], [8.58, 6.347, 0.411], [8.805, 13.054, 9.901], [2.065, 0.555, 2.677], [12.869, 13.57, 4.925], [5.734, 0.314, 8.485], [11.809, 2.121, 10.878], [9.343, 12.854, 3.91], [5.298, 2.502, 4.223], [2.902, 3.5, 7.036], [3.028, 13.869, 8.809], [12.08, 0.559, 1.143], [5.731, 7.364, 11.252], [11.139, 6.076, 2.894], [12.753, 5.365, 8.318], [5.197, 12.238, 4.919], [3.499, 10.464, 7.336], [11.359, 9.671, 5.227], [0.259, 3.761, 0.528], [9.809, 2.257, 8.744], [1.008, 12.101, 5.599], [3.039, 9.612, 2.75]]}}, "structure_relaxed_by_dft": {"cubic_cell_side_angstrom": 14.187, "positions_angstrom": {"As": [[6.632, 4.793, 7.834], [2.689, 9.301, 9.859], [9.106, 12.556, 7.551], [7.785, 10.187, 0.303]], "Ge": [[10.353, 4.446, 8.631], [0.111, 1.229, 0.656], [7.019, 5.154, 10.256], [6.658, 12.734, 7.528]], "Si": [[2.804, 3.095, 2.649], [7.335, 8.207, 1.548], [9.671, 10.305, 3.59], [1.731, 4.028, 4.523]], "Te": [[13.441, 3.513, 4.346], [1.091, 7.787, 8.435], [12.667, 5.858, 5.527], [2.578, 4.346, 0.515], [0.397, 13.855, 12.767], [9.554, 5.517, 10.886], [7.023, 13.339, 3.137], [13.81, 7.63, 0.979], [9.068, 9.912, 7.31], [7.539, 8.954, 3.961], [8.356, 9.124, 12.112], [3.658, 0.806, 5.987], [13.623, 7.153, 11.021], [4.785, 6.738, 5.004], [1.059, 3.178, 10.8], [8.355, 13.89, 13.838], [9.56, 2.576, 4.11], [5.547, 0.1, 13.802], [13.785, 10.378, 7.972], [4.684, 12.331, 11.956], [9.146, 2.171, 12.795], [4.461, 10.066, 13.569], [3.774, 11.465, 1.694], [5.141, 6.972, 7.752], [10.955, 2.947, 0.685], [10.345, 10.152, 1.132], [2.027, 6.524, 4.826], [5.061, 7.155, 1.406], [11.036, 9.654, 11.881], [5.894, 4.966, 13.628], [6.121, 3.005, 11.393], [8.691, 5.208, 4.01], [2.607, 1.061, 11.904], [13.306, 11.552, 2.229], [7.849, 1.972, 6.165], [12.558, 13.103, 7.644], [1.849, 7.001, 12.32], [0.079, 10.214, 0.019], [3.071, 5.112, 10.66], [11.3, 12.398, 11.061], [11.964, 6.597, 13.377], [0.538, 10.12, 4.243], [6.122, 10.562, 8.888], [8.855, 6.008, 7.089], [6.612, 2.703, 1.193], [0.87, 11.184, 10.302], [13.983, 1.137, 8.797], [8.774, 6.132, 0.902], [8.75, 12.857, 10.227], [2.016, 0.717, 2.342], [13.617, 13.806, 5.108], [6.109, 0.71, 8.995], [11.89, 1.674, 10.571], [9.437, 12.781, 4.247], [5.166, 3.104, 3.485], [2.678, 3.328, 6.734], [3.366, 0.267, 8.777], [11.926, 0.493, 1.508], [5.628, 7.133, 11.255], [10.831, 6.552, 2.827], [12.784, 5.374, 8.277], [5.448, 12.213, 5.206], [3.757, 10.05, 7.549], [11.255, 9.684, 5.52], [14.005, 3.827, 0.298], [9.868, 1.887, 8.395], [1.856, 12.589, 5.31], [2.711, 9.136, 2.788]]}}, "run_times": ["a learned potential's quench at 0.5 K/ps in LAMMPS, 4 melts to a run, 4 runs (400 atoms): 4,017 to 5,995 s each on 4 vCPUs (AMD EPYC).", "a learned potential's quench of 6 small cells in LAMMPS (80 atoms): 265 s on 4 vCPUs (AMD EPYC).", "r²SCAN-D3 relaxation, 6 runs (80 atoms): 149 to 607 s each on 16 vCPUs (AMD EPYC, Intel Xeon).", "r²SCAN-D3 single point, 6 runs (80 atoms): 10 to 29 s each on 16 vCPUs (AMD EPYC, Intel Xeon).", "HSE06 single point, 6 runs (80 atoms): 39 to 86 s each on 16 vCPUs (AMD EPYC, Intel Xeon)."]}